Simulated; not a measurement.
{"formula": "FrK2CoO2", "space_group": "I4/mmm", "property": "Bader charges", "method": {"name": "r²SCAN, with Bader's analysis of the density", "program": "our DFT code", "known_error": "In our tests on over 100 crystals, our DFT code's and VASP's mean charges of an element differed by 0.01 e in the median, and by about 0.3 e at most, in perchlorates, where our DFT code's match a calculation with all the electrons."}, "notes": ["A Bader charge is not an oxidation state: in a salt it's usually smaller, and in an alloy it also counts how the atoms share the space.", "Our own script averages the atoms' charges, and gives any maximum of the density on a bond between two like atoms of a non-metal or metalloid to those atoms.", "The values leave out spin–orbit coupling.", "The remaining notes are on the crystal's structure and ground state.", "Nearly all the compounds of Fr from which the hull is built are copies of like elements' compounds, so a missing competing phase is likelier than usual.", "r²SCAN can choose the wrong magnetic order, or give one to a crystal that really has none."], "caution": "The crystal's structure or ground state is in some doubt; see the notes after the results.", "values": {"mean_charges_e": {"Fr": 0.72, "K": 0.8, "Co": 0.34, "O": -1.33}, "mean_basin_volumes_Å3": {"Fr": 39.4, "K": 19.2, "Co": 23.8, "O": 17.9}}, "structure": {"cell": {"a": 5.252, "c": 9.967}, "sites": [["Fr", "2a", 0, 0, 0], ["K", "4d", 0, 0.5, 0.25], ["Co", "2b", 0, 0, 0.5], ["O", "4e", 0, 0, 0.3249]], "relaxed_in": "r²SCAN", "starting_structure": "a guess, made by putting other elements into another crystal's structure, with its cell estimated from like compounds, by learned potentials and a fit to DFT's volumes"}, "ground_state": {"method": "r²SCAN", "program": "our DFT code", "energy_above_hull_meV_per_atom": 0, "magnetic_order": "antiferromagnetic"}, "notes_on_the_results": {"notes": ["The remaining notes are on the crystal's structure and ground state.", "In rougher runs, whose k-points may differ, another magnetic order lies only 0.2 meV per Co above the one that is given, and has a gap in r²SCAN that is about 0.3 eV wider.", "Without a U, the gap in r²SCAN of a compound with moments on an open d shell can be several times too narrow."]}, "run_times": {"this_property": ["Our DFT code, r²SCAN single point with Bader charges (12 atoms, 144 k-points, spin-polarised): 33 s on 16 vCPUs (Intel Xeon)."]}}